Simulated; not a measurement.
{"material": "Pnnm CaBr₂(010) on I-42d CuInTe₂(001)", "family": "junctions of semiconductors and insulators", "design": {"substrate": "CuInTe2", "film": "CaBr2", "fit": 1}, "method": "One abrupt interface between two stoichiometric slabs in vacuum, at 0 K, with the film strained to the substrate. Each crystal was relaxed beforehand in r²SCAN+rVV10 in VASP. The learned potential PET-MAD ranked its faces and endings, and with D3 chose the arrangement, and but for a ferromagnet set the film's thinning and inner displacements and each slab's far face, which DFT holds as they are. r²SCAN+rVV10 in our DFT code (PAW, 480 eV, dipole correction) relaxed up to 6 Å on each side of the interface, and the same atoms of each slab alone, for up to three pairs of endings. The values are those of the pair with the highest work of separation less what its two cuts cost in the potential. Band edges are those of the unstrained bulk crystals in HSE06, plus any spin–orbit shift from r²SCAN in VASP, lined up by the atoms' potentials in each slab's middle, and followed to the interface along any field there.", "check_against_measurements": {"summary": "The valence offsets were compared with published measurements on 103 pairs, whatever face was measured, and the conduction offsets on 40, many of them derived from measured gaps. They were 0.91 and 0.93 eV off (root mean square). Half of the valence offsets were within 0.38 eV, but 19 missed by over 1 eV, and the worst by 3.9 eV. Sorted afterwards, those with a face that is said to be made neutral by a partly filled plane, or with a warning of a field, did no better than predicting no change, and those with a gap of over 6 eV were about 1.2 eV off. The work and the dipole are unchecked. About a fifth of the library was added after this comparison: most of its magnets, ordered alloys and semimetals, every crystal of over 24 atoms, and those with Pr, Nd or a noble gas.", "properties": {"valence offset": {"bar": "missed, with a mean error in a change of 0.92 eV, against a bar of 0.35 and 1.76 for predicting no change", "least_change_taken_as_resolved": "0.95 eV"}, "conduction offset": {"bar": "missed, with a mean error in a change of 0.70 eV, against a bar of 0.35 and 1.42 for predicting no change", "least_change_taken_as_resolved": "0.95 eV"}}}, "warnings": ["Nothing tests whether the two crystals would react, or whether this interface could be grown. Other faces, endings or oxygen contents can give very different values."], "caution": "Some of these results are doubtful; see the notes after them.", "substrate": {"formula": "CuInTe2", "space_group": "I-42d", "lattice_lengths_A": [6.209, 6.209, 12.407], "face": "(001)", "cells_in_the_ending": 1, "outer_planes_before_relaxing": "Te, CuIn at 1.6 Å", "hse06_gap_eV": 0.83, "spin_orbit_coupling_included": true, "bare_ionisation_energy_eV": 5.66, "bare_electron_affinity_eV": 4.83}, "film": {"formula": "CaBr2", "space_group": "Pnnm", "lattice_lengths_A": [6.596, 6.896, 4.333], "face": "(010)", "cells_in_the_ending": 1, "outer_planes_before_relaxing": "Br, Ca at 1.2 Å, Br at 2.4 Å", "hse06_gap_eV": 5.89, "spin_orbit_coupling_included": true, "bare_ionisation_energy_eV": 8.05, "bare_electron_affinity_eV": 2.16}, "fit": "4 cells of CaBr₂(010) on 3 of CuInTe₂(001), with [001] along [110], in 115.6 Å² and 168 atoms; the film is strained by +1.3% and −0.1% in the plane and −0.6% along its normal", "values": {"valence_offset_eV": -2.18, "conduction_offset_eV": 2.87, "work_of_separation_J_per_m2": 0.45, "shortest_distance_across_A": 2.6, "interface_dipole_eV": 0.21, "alignment": "straddling (type I), with the lower conduction edge in CuInTe₂ and the higher valence edge in CuInTe₂"}, "standard_errors": {}, "definitions": {"valence_offset_eV": "The film's valence edge less the substrate's.", "conduction_offset_eV": "The film's conduction edge less the substrate's.", "work_of_separation_J_per_m2": "The energy to part the interface into two relaxed slabs, with the film still strained.", "shortest_distance_across_A": "The shortest distance between an atom of the substrate and one of the film.", "interface_dipole_eV": "How far joining raises the film's levels against the substrate's, from where a common vacuum level puts them."}, "search": ["the learned potential PET-MAD, with D3's dispersion, relaxed 32 placings, and has a work of separation of 0.45 J/m² for this one", "CuInTe₂ ends, before relaxing and in one cell of its face, in Te, CuIn at 1.6 Å", "CaBr₂ ends, before relaxing and in one cell of its face, in Br, Ca at 1.2 Å, Br at 2.4 Å"], "other_endings": [], "bonding": "shortest distance across 2.60 Å (Br–Cu, the film's atom first); contacts within 1.17 times their covalent radii and 0.7 Å of both atoms' shortest: Br–Cu 1.7 per nm² at 2.60–2.68 Å, Br–In 2.6 per nm² at 2.61–2.83 Å, Ca–Te 5.2 per nm² at 3.15–3.40 Å", "structure": {"cell_A": [[6.209, 6.209, 0.0], [-12.418, 6.209, 0.0], [0.0, 0.0, 60.48]], "symbols": "Te Cu In Te Te Cu In Te Te Cu In Te Te Cu In Te Te Cu In Te Te Cu In Te Te Cu In Te Te Cu In Te Te Cu In Te Te Cu In Te Te Cu In Te Te Cu In Te Te Cu In Te Te Cu In Te Te Cu In Te Te Cu In Te Te Cu In Te Te Cu In Te Te Cu In Te Te Cu In Te Te Cu In Te Te Cu In Te Te Cu In Te Te Cu In Te Br Ca Br Br Ca Br Br Ca Br Br Ca Br Br Ca Br Br Ca Br Br Ca Br Br Ca Br Br Ca Br Br Ca Br Br Ca Br Br Ca Br Br Ca Br Br Ca Br Br Ca Br Br Ca Br Br Ca Br Br Ca Br Br Ca Br Br Ca Br Br Ca Br Br Ca Br Br Ca Br Br Ca Br", "substrate_atoms": 96, "positions_from_the_learned_potential_A": [[-4.54, 10.66, 7.5], [-5.72, 3.67, 9.53], [-9.79, 5.71, 9.62], [-7.68, 4.44, 10.98], [-4.65, 7.95, 10.93], [-3.09, 9.3, 12.5], [-6.2, 6.25, 12.55], [-1.76, 7.76, 14.08], [-4.44, 10.87, 14.08], [-9.31, 6.21, 15.63], [-0.0, 9.31, 15.63], [-4.66, 7.55, 17.18], [-7.76, 4.87, 17.18], [-6.21, 6.21, 18.73], [-3.1, 9.31, 18.73], [-4.87, 10.87, 20.28], [-1.34, 7.76, 20.28], [-0.0, 9.31, 21.83], [-9.31, 6.21, 21.83], [-7.76, 4.44, 23.38], [-4.66, 7.97, 23.38], [-3.1, 9.31, 24.93], [-6.21, 6.21, 24.93], [-1.76, 7.76, 26.49], [-4.44, 10.87, 26.49], [-9.3, 6.2, 28.03], [-6.22, 3.12, 27.99], [-4.71, 7.5, 29.53], [-7.69, 4.89, 29.56], [-6.28, 6.3, 31.19], [-3.02, 9.22, 30.91], [-1.69, 7.92, 32.95], [1.67, 4.45, 7.5], [-5.72, 9.88, 9.53], [2.63, 5.71, 9.62], [-7.68, 10.65, 10.98], [1.56, 1.75, 10.93], [-9.3, 9.3, 12.5], [0.0, 0.04, 12.55], [-7.97, 7.76, 14.08], [1.76, 4.66, 14.08], [3.1, 6.21, 15.63], [-6.21, 9.31, 15.63], [-10.87, 7.55, 17.18], [4.66, 4.87, 17.18], [-6.21, 12.42, 18.73], [-9.31, 9.31, 18.73], [1.34, 4.66, 20.28], [-7.55, 7.76, 20.28], [-6.21, 9.31, 21.83], [3.1, 6.21, 21.83], [-7.76, 10.65, 23.38], [1.55, 1.76, 23.38], [-9.31, 9.31, 24.93], [6.21, 6.21, 24.93], [-7.97, 7.76, 26.49], [1.76, 4.66, 26.49], [3.06, 6.22, 28.08], [-6.22, 9.32, 28.01], [-10.83, 7.54, 29.58], [4.62, 4.8, 29.58], [6.18, 6.19, 31.04], [-8.9, 8.92, 31.12], [-7.52, 7.51, 33.03], [-4.54, 4.45, 7.5], [0.49, 3.67, 9.53], [-3.58, 5.71, 9.62], [-1.47, 4.44, 10.98], [1.56, 7.95, 10.93], [-3.09, 3.09, 12.5], [0.0, 6.25, 12.55], [-1.76, 1.55, 14.08], [-4.44, 4.66, 14.08], [-3.1, 6.21, 15.63], [-0.0, 3.1, 15.63], [1.55, 7.55, 17.18], [-1.55, 4.87, 17.18], [-0.0, 6.21, 18.73], [-3.1, 3.1, 18.73], [-4.87, 4.66, 20.28], [-1.34, 1.55, 20.28], [-0.0, 3.1, 21.83], [-3.1, 6.21, 21.83], [-1.55, 4.44, 23.38], [1.55, 7.97, 23.38], [-3.1, 3.1, 24.93], [-0.0, 6.21, 24.93], [-1.76, 1.55, 26.49], [-4.44, 4.66, 26.49], [-3.1, 6.2, 28.02], [0.01, 3.13, 28.09], [1.47, 7.59, 29.63], [-1.57, 4.94, 29.63], [-0.5, 6.8, 31.02], [-3.12, 3.14, 31.11], [-1.48, 1.5, 32.51], [1.9, 7.49, 52.98], [-0.5, 6.78, 51.68], [-6.38, 3.34, 50.71], [0.66, 5.61, 49.36], [-7.53, 4.48, 48.33], [-1.82, 8.09, 47.16], [2.06, 7.32, 46.1], [-0.54, 6.81, 44.92], [-6.24, 3.21, 43.73], [0.74, 5.53, 42.67], [-7.53, 4.48, 41.49], [-1.82, 8.09, 40.3], [2.06, 7.32, 39.25], [-0.52, 6.79, 38.03], [0.14, 9.22, 36.57], [0.77, 5.5, 35.76], [-7.46, 4.5, 34.5], [-4.68, 10.75, 32.23], [-5.87, 9.04, 52.98], [-8.26, 8.33, 51.68], [4.49, 4.89, 50.71], [-7.1, 7.16, 49.36], [3.34, 6.03, 48.33], [2.83, 3.43, 47.16], [-5.7, 8.87, 46.1], [-8.3, 8.36, 44.92], [4.62, 4.76, 43.73], [-7.02, 7.08, 42.67], [3.34, 6.03, 41.49], [2.83, 3.43, 40.3], [-5.7, 8.87, 39.25], [-8.2, 8.27, 38.2], [4.32, 4.69, 37.23], [-6.59, 6.64, 36.25], [3.52, 5.99, 34.84], [2.02, 4.22, 32.82], [-1.21, 4.38, 52.98], [-3.6, 3.67, 51.68], [-3.27, 6.45, 50.71], [-2.44, 2.5, 49.36], [-4.42, 7.59, 48.33], [-4.93, 4.99, 47.16], [-1.05, 4.22, 46.1], [-3.64, 3.71, 44.92], [-3.14, 6.31, 43.73], [-2.36, 2.42, 42.67], [-4.42, 7.58, 41.49], [-4.93, 4.99, 40.3], [-1.05, 4.22, 39.25], [-3.67, 3.74, 38.08], [-2.96, 6.14, 36.57], [-2.3, 2.36, 36.04], [-4.48, 7.57, 34.49], [-4.75, 4.76, 32.75], [-8.97, 5.93, 52.98], [-5.16, 11.43, 51.68], [1.38, 1.79, 50.71], [-4.0, 10.26, 49.36], [0.23, 2.93, 48.33], [-0.27, 0.33, 47.16], [-8.81, 5.77, 46.1], [-5.19, 11.47, 44.92], [1.52, 1.65, 43.73], [-3.91, 10.18, 42.67], [0.24, 2.93, 41.49], [-0.27, 0.33, 40.3], [-8.81, 5.77, 39.25], [-5.29, 11.57, 37.84], [1.58, 1.96, 37.23], [-3.58, 9.86, 35.98], [0.26, 2.74, 34.83], [-5.98, 12.25, 34.92]], "relaxed_positions_A": [[-4.54, 10.66, 7.5], [-5.72, 3.67, 9.53], [-9.79, 5.71, 9.62], [-7.68, 4.44, 10.98], [-4.65, 7.95, 10.93], [-3.09, 9.3, 12.5], [-6.2, 6.25, 12.55], [-1.76, 7.76, 14.08], [-4.44, 10.87, 14.08], [-9.31, 6.21, 15.63], [0.0, 9.31, 15.63], [-4.66, 7.55, 17.18], [-7.76, 4.87, 17.18], [-6.21, 6.21, 18.73], [-3.1, 9.31, 18.73], [-4.87, 10.87, 20.28], [-1.34, 7.76, 20.28], [0.0, 9.31, 21.83], [-9.31, 6.21, 21.83], [-7.76, 4.44, 23.38], [-4.66, 7.97, 23.38], [-3.1, 9.31, 24.93], [-6.21, 6.21, 24.93], [-1.76, 7.76, 26.49], [-4.44, 10.87, 26.49], [-9.3, 6.2, 28.02], [-6.22, 3.12, 28.0], [-4.71, 7.49, 29.54], [-7.69, 4.91, 29.56], [-6.28, 6.31, 31.2], [-3.02, 9.22, 30.92], [-1.66, 7.9, 32.94], [1.67, 4.45, 7.5], [-5.72, 9.88, 9.53], [2.63, 5.71, 9.62], [-7.68, 10.65, 10.98], [1.56, 1.75, 10.93], [-9.3, 9.3, 12.5], [0.0, 0.04, 12.55], [-7.97, 7.76, 14.08], [1.76, 4.66, 14.08], [3.1, 6.21, 15.63], [-6.21, 9.31, 15.63], [-10.87, 7.55, 17.18], [4.66, 4.87, 17.18], [-6.21, 12.42, 18.73], [-9.31, 9.31, 18.73], [1.34, 4.66, 20.28], [-7.55, 7.76, 20.28], [-6.21, 9.31, 21.83], [3.1, 6.21, 21.83], [-7.76, 10.65, 23.38], [1.55, 1.76, 23.38], [-9.31, 9.31, 24.93], [6.21, 6.21, 24.93], [-7.97, 7.76, 26.49], [1.76, 4.66, 26.49], [3.06, 6.22, 28.06], [-6.21, 9.32, 28.01], [-10.83, 7.53, 29.58], [4.62, 4.81, 29.58], [6.18, 6.21, 31.01], [-8.91, 8.92, 31.1], [-7.54, 7.53, 33.02], [-4.54, 4.45, 7.5], [0.49, 3.67, 9.53], [-3.58, 5.71, 9.62], [-1.47, 4.44, 10.98], [1.56, 7.95, 10.93], [-3.09, 3.09, 12.5], [0.0, 6.25, 12.55], [-1.76, 1.55, 14.08], [-4.44, 4.66, 14.08], [-3.1, 6.21, 15.63], [0.0, 3.1, 15.63], [1.55, 7.55, 17.18], [-1.55, 4.87, 17.18], [0.0, 6.21, 18.73], [-3.1, 3.1, 18.73], [-4.87, 4.66, 20.28], [-1.34, 1.55, 20.28], [0.0, 3.1, 21.83], [-3.1, 6.21, 21.83], [-1.55, 4.44, 23.38], [1.55, 7.97, 23.38], [-3.1, 3.1, 24.93], [0.0, 6.21, 24.93], [-1.76, 1.55, 26.49], [-4.44, 4.66, 26.49], [-3.11, 6.21, 28.01], [0.01, 3.12, 28.08], [1.47, 7.58, 29.63], [-1.58, 4.94, 29.63], [-0.5, 6.78, 31.01], [-3.12, 3.13, 31.12], [-1.46, 1.5, 32.51], [1.89, 7.48, 52.99], [-0.5, 6.77, 51.69], [-6.38, 3.34, 50.72], [0.66, 5.6, 49.37], [-7.53, 4.48, 48.34], [-1.83, 8.09, 47.17], [2.06, 7.32, 46.11], [-0.54, 6.81, 44.93], [-6.24, 3.2, 43.75], [0.74, 5.52, 42.68], [-7.53, 4.48, 41.5], [-1.83, 8.09, 40.31], [2.06, 7.32, 39.26], [-0.52, 6.78, 38.05], [0.13, 9.23, 36.59], [0.76, 5.5, 35.76], [-7.47, 4.5, 34.51], [-4.67, 10.75, 32.24], [-5.87, 9.03, 52.99], [-8.26, 8.32, 51.69], [4.49, 4.89, 50.72], [-7.1, 7.16, 49.37], [3.34, 6.03, 48.34], [2.83, 3.43, 47.17], [-5.7, 8.87, 46.11], [-8.3, 8.36, 44.93], [4.62, 4.75, 43.75], [-7.02, 7.07, 42.68], [3.34, 6.03, 41.5], [2.83, 3.43, 40.31], [-5.7, 8.87, 39.26], [-8.2, 8.26, 38.2], [4.31, 4.69, 37.24], [-6.59, 6.64, 36.26], [3.52, 5.99, 34.85], [2.01, 4.23, 32.81], [-1.21, 4.38, 52.99], [-3.61, 3.67, 51.69], [-3.28, 6.44, 50.72], [-2.45, 2.5, 49.37], [-4.42, 7.58, 48.34], [-4.93, 4.98, 47.17], [-1.05, 4.21, 46.11], [-3.64, 3.7, 44.93], [-3.14, 6.31, 43.75], [-2.36, 2.42, 42.68], [-4.42, 7.58, 41.5], [-4.93, 4.98, 40.31], [-1.05, 4.21, 39.26], [-3.67, 3.74, 38.1], [-2.97, 6.14, 36.58], [-2.32, 2.38, 36.03], [-4.48, 7.56, 34.5], [-4.74, 4.76, 32.75], [-8.97, 5.93, 52.99], [-5.16, 11.43, 51.69], [1.38, 1.79, 50.72], [-4.0, 10.26, 49.37], [0.23, 2.93, 48.34], [-0.27, 0.33, 47.17], [-8.81, 5.76, 46.11], [-5.2, 11.47, 44.93], [1.52, 1.65, 43.75], [-3.92, 10.18, 42.68], [0.23, 2.92, 41.5], [-0.27, 0.33, 40.31], [-8.81, 5.76, 39.26], [-5.29, 11.57, 37.84], [1.58, 1.96, 37.23], [-3.58, 9.86, 35.99], [0.27, 2.75, 34.85], [-5.98, 12.25, 34.92]], "largest_force_eV_per_A": 0.021}, "notes_on_the_results": {"known_limit": "An outer plane is only partly filled on CuInTe₂(001) (which keeps Te of a plane of Te₂). Such a face's bare levels may be far from a real surface's, and so may the line-up where the crystals hardly bond. The comparison with measurements didn't count these among its partly filled polar planes. The crystals have begun to react or mix, which the values include, where atoms have lost at least half of their shortest bonds to their own crystal and are bonded to the other: 1 Br of CaBr₂ (from Ca to Cu). Our DFT code often warns that a k-mesh, which is shifted off Γ, lacks the crystal's symmetry. For 107 bulk crystals with that warning, the HSE06 gaps were within 0.1 eV of VASP's. Its effect on the slabs is untested.", "warnings": ["The interface has rearranged, moving an atom of Br in CaBr₂ by 4.1 Å. The work includes that, and another search could end elsewhere."]}, "run_times": ["structure search with the learned potential PET-MAD and D3 (168 atoms): 366 s on 16 vCPUs (AMD EPYC).", "r²SCAN+rVV10 potentials and edges of a bulk crystal in our DFT code, 2 runs (6 to 8 atoms): 4 to 7 s each on 16 vCPUs (AMD EPYC).", "HSE06 band edges of a bulk crystal in our DFT code, 2 runs (6 to 8 atoms): 7 to 14 s each on 16 vCPUs (AMD EPYC).", "r²SCAN+rVV10 relaxation of a slab in our DFT code, 3 runs (72 to 168 atoms): 28 to 426 s each on 16 vCPUs (AMD EPYC, Intel Xeon).", "r²SCAN+rVV10 single point of a slab in our DFT code, 3 runs (72 to 168 atoms): 43 to 611 s each on 16 vCPUs (AMD EPYC, Intel Xeon)."]}